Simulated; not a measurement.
{"film": "amorphous In–Ga–Zn oxide (In:Ga:Zn = 1:3:6)", "defect": "one F in place of an O", "series": "F atoms in place of O in amorphous In–Ga–Zn oxide (In:Ga:Zn = 1:3:6), from site to site", "method": "Plane-wave PAW DFT in our DFT code, at the one k-point (¼, ¼, ¼) and at the film's own fixed lattice. r²SCAN found the structures, with the middle of a smooth cutoff at 330 eV in the searches and then at 540 eV. HSE06, DD-PBE0 and HISS are single points at those structures, at 510 eV. DD-PBE0 has 1/ε∞ = 0.288 of exact exchange, by the film's calculated ε∞, and HISS is a double range-separated hybrid. An even number of electrons was relaxed without spin, and then tested for a lower magnetic state in r²SCAN, but not in the hybrids. \"HSE06, relaxed\" is no single point, but has each structure converged again in HSE06. At each charge DFT relaxed starting structures about the site. Where a first round of those gave a form of the wanted sort, with an even number of electrons, a learned potential proposed more. The lowest form of that sort was taken, which needn't be the lowest in the cell. Where hops were searched, it then settled, step by step, into any lower minimum that it reaches with its charge kept, either over less than 0.2 eV or, if that minimum is no hop away, by a way no higher than its lowest hop. The film wasn't annealed about it. At +1 it's the ion F⁻ at the chosen O's site, or within 2.5 Å of it. At −1, r²SCAN searched for a form that traps two further electrons on metals, of which one lies within 4.2 Å of that site or of the ion. Where there is none, or the level (+1/−1) lies over the conduction edge, it's a shallow donor as far as this search shows, and any such trap is at most metastable. Its starts had the ion at or beside its site, so that form and level are for an ion that has had no time to diffuse away. Parting into a neutral vacancy and a distant ion is often lower, and is estimated apart, where both were calculated. That adds the vacancy's formation energy to that of the added ion that is its cell's lowest in r²SCAN, with no interaction or barrier. Charge 0 wasn't searched, since all three traps of one electron that we tested gave it to the band in a larger cell. A hop moves the defect by over 1.5 Å, or changes which anions are bonded to each other. It keeps its charge all the way, and in r²SCAN has a barrier back of at least 0.15 eV. Ways on which the charge leaves for a band weren't aimed at, and don't count. A move of under 2.5 Å counts only if the ion both loses a metal and gains one. Changing places with an O was hardly searched. A hop may only cross the void that it's in, and leaving that can take several times as much, so the lowest doesn't show how mobile it is. Its hops were aimed at places between the film's atoms. Most leave its own site vacant, though an O may move in. Those by way of a second vacancy, which may be far lower, weren't searched. A hop's barrier is r²SCAN's highest saddle over the start, with no zero-point energy or correction for images. Where it has several, those within 0.1 eV of that one were tested too, and some lower ones, as where its prefactor is large. Its rate adds the waiting time over any of them that lengthens the wait by a quarter or more in some method. An untested one may still be the slowest. A rate is along that one way, and counts no time in any minimum but the start. A hop's end may fall further. A single hop may be undone, so these aren't the activation energies of diffusion. Climbing-image nudged elastic bands (NEBs) ran towards the likeliest neighbouring minima. A saddle was sought at each hump, and any that converged was relaxed down both sides, until saddles, or NEBs with no hump, joined the two ends, or a few rounds had run. The lowest hops found are given, with each sort of end in turn. Rates are from harmonic transition-state theory with quantum modes and no thermal expansion, times Skodje and Truhlar's tunnelling factor for a parabolic barrier. A prefactor is one saddle's rate divided by exp(−barrier/kT), so it includes the zero-point energy, which the barrier leaves out. Every method's rate has r²SCAN's prefactor, in which any other mode within 15 cm⁻¹ of zero counts as 15. The modes are the whole cell's, at the lower cutoff. Structures and charges are r²SCAN's. A way that was still unjoined after a few rounds of NEBs was dropped, unless those put it under every joined hop, in which case more were run. In, Ga and Zn count as bonded to O, F or N within 2.65, 2.35 and 2.5 Å, and to Cl within 0.35 more. Two anions are bonded within 2.1 Å, or 2.3 with Cl. A metal's count of O leaves out an added O₂. Its bond to O is broken or made if it passes that length by 0.15 Å on both sides.", "film's_making": "The film is modelled by 8 cubic, periodic and stoichiometric cells of 154 atoms, with no surface and no hydrogen of their own. A learned potential cooled each from a melt, at 10 K/ps from 1,900 to 700 K, at no pressure. r²SCAN relaxed the cells to zero pressure, though a cube keeps a shear stress of about 1 GPa, and aged them: it put a vacancy (neutral, and +2) or a proton at each O, or a hydride beside each metal atom, relaxed, undid that and relaxed again, and kept any form that was over 0.04 eV lower with no O–O or metal–metal bond. A wider search can still find lower ones. A sputtered or ALD film isn't made so, and its structure may differ.", "known_errors": "At 14 sites of seven such defects in two compositions, r²SCAN's search was repeated with about twice the starts and paths. Two, of F and Cl in an O's place, found lower starts and hadn't ended. Of the others' 14 lowest barriers, eight stayed within 0.05 eV, and six fell, by 3 to 23%, so a lower hop is often missed. Converged again in cells four times as large, in r²SCAN at the lower cutoff, 13 barriers moved by 0.06 eV (root mean square; 4% of their mean), and one of them by about 20%. Another, which moves 26 atoms, didn't converge there. At the same structures, 94 r²SCAN barriers, none of them O₂'s, differed in VASP by 0.05 eV (root mean square; 4% of their mean), and the oxide ion's by 9%. Against the RPA at the same structures, 131 barriers of F, Cl, N₂ and the oxide ion differed by 8% in r²SCAN, 4% in HSE06, 5% in DD-PBE0 and 14% in HISS (root mean squares, over their mean of 1.3 eV). These defects' prefactors weren't tested, and nor was the harmonic approximation.", "lab_check": "We know of no measured barrier or rate that is surely this defect's, so these values are unchecked.", "cell": {"atoms": "In7 Ga21 Zn42 O84", "side_Å": 12.59, "film's_density_g/cm³": 5.44}, "site": "cell 7, site 91 (Zn4), an O that was chosen at random, apart from its cell's others", "charges": [{"charge": "+1", "start": {"it_is": "a fluoride ion", "its_anions": [{"atom": "F", "its_metals_(and_how_many_O_each_has)": "Zn at 1.99 Å (3 O), Zn at 2.08 Å (3 O), Zn at 2.17 Å (3 O)", "Bader_charge_e": -0.79}]}, "search": "18 relaxations at neighbouring places, 5 NEBs and 6 saddles, some of which may be the same", "hops": [{"hop": "F moves to another place", "its_move_Å": 2.6, "its_metals": {"kept": "none", "lost": "Zn3", "gained": "Zn2"}, "from_its_site_at_the_start_and_the_end_Å": [0.4, 2.3], "an_O_ends_within_1_Å_of_where_it_was": false, "saddles_on_the_way": 1, "film's_change": {"furthest_move": "F by 2.60 Å", "move_over_0.5_Å": "1 F, 2 Zn and 1 O", "bonds_broken": "1 Zn–O", "bonds_made": "2 Zn–O"}, "saddle": {"its_unstable_mode_moves_most": "F", "its_anions": [{"atom": "F", "its_metals_(and_how_many_O_each_has)": "Zn at 1.91 Å (3 O)", "Bader_charge_e": -0.8}], "atoms_within_3.5_Å_of_the_moving_F_xyz": "F 0.00 0.00 0.00; Zn 0.38 -0.29 -1.85; Zn 1.00 -2.59 -0.08; O 1.93 0.90 -1.84; O 2.24 0.95 1.46; Zn 2.89 0.27 -0.19; Zn 1.05 2.35 1.43; O 0.51 -2.29 -1.85; O -1.15 -0.51 -2.95; O 2.81 -1.77 -0.27; Zn 0.59 2.57 -2.06; O 0.19 -1.49 3.03", "imaginary_wavenumber_cm⁻¹": 139}, "end": {"it_is": "a fluoride ion", "its_anions": [{"atom": "F", "its_metals_(and_how_many_O_each_has)": "Zn at 1.99 Å (3 O), Zn at 2.00 Å (3 O)", "Bader_charge_e": -0.78}]}, "end_over_the_start_eV": {"r²SCAN": 1.37, "HSE06": 1.44, "DD-PBE0": 1.47, "HISS": 1.62, "HSE06, relaxed": 1.44}, "barrier_eV": {"r²SCAN": 1.63, "HSE06": 1.68, "DD-PBE0": 1.72, "HISS": 1.87, "HSE06, relaxed": 1.69}, "barrier's_range_across_methods": {"eV": 0.23, "percent_of_their_mean": 14}, "zero-point_change_eV": -0.04, "rates": {"100 °C": {"prefactor_THz": 93.0, "log10_of_the_rate_per_second": {"r²SCAN": -8.1, "HSE06": -8.8, "DD-PBE0": -9.3, "HISS": -11.2, "HSE06, relaxed": -8.8}, "range_in_decades": 3.1}, "250 °C": {"prefactor_THz": 81.0, "log10_of_the_rate_per_second": {"r²SCAN": -1.8, "HSE06": -2.3, "DD-PBE0": -2.7, "HISS": -4.1, "HSE06, relaxed": -2.3}, "range_in_decades": 2.2}, "400 °C": {"prefactor_THz": 77.0, "log10_of_the_rate_per_second": {"r²SCAN": 1.7, "HSE06": 1.3, "DD-PBE0": 1.0, "HISS": -0.1, "HSE06, relaxed": 1.3}, "range_in_decades": 1.7}}}]}], "note_on_the_runs": "A run of rough relaxations has up to four, with the time of all and the steps of the longest.", "run_times": ["rough r²SCAN relaxations of a search, in our DFT code, 5 runs (154 atoms): 964 to 1,185 s each on 4 vCPUs (Intel Xeon).", "rough r²SCAN bands, with their saddles and descents, in our DFT code, 5 runs (154 atoms): 701 to 1,847 s each on 4 vCPUs (AMD EPYC).", "r²SCAN saddle search and single point, in our DFT code (154 atoms): 511 s on 8 vCPUs (Intel Xeon).", "single points in HSE06, DD-PBE0, HISS, with the search for lower states, in our DFT code, 2 runs (154 atoms): 878 to 1,504 s each on 16 vCPUs (Intel Xeon).", "HSE06 saddle search and single point, in our DFT code (154 atoms): 1,318 s on 16 vCPUs (Intel Xeon).", "r²SCAN relaxation and single point, in our DFT code (154 atoms): 228 s on 8 vCPUs (AMD EPYC).", "HSE06 relaxation and single point, in our DFT code (154 atoms): 579 s on 16 vCPUs (Intel Xeon).", "the whole cell's rough r²SCAN force constants, by finite differences, in our DFT code, 2 runs (154 atoms): 214 to 229 s each on one H100."]}